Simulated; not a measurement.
{"series": "Interstitial C at the 1/2⟨110⟩ edge dislocation in fcc elements", "what_changes": "the host", "about": "These values are gathered from the members' own records, and the series may have further members that aren't given here. A pair of members is compared in the methods that have both. The methods disagree on it if two put it in opposite orders, each by more than any stated margin, and it's otherwise too close to tell if one is within that margin. Signs are counted likewise. A percentage is null where the mean size is within the margin. Agreement between methods doesn't show that they're right.", "quantities": [{"quantity": "the binding energy at the best place found, in eV (positive for attraction)", "methods_and_checks": ["Plane-wave PAW DFT, on periodic arrays of dislocations 1 to 4 nm apart. PBEsol relaxed the structures, or RPBE those of Fe, Co and Ni, and the other methods are single points. This kind of calculation narrowly missed its check against measurements. r²SCAN gave 9 of 13 bindings within a factor of 1.5 (median error 18%), while H in Al, N in Fe, O in Ta and Ag in Al were 36 to 70% too weak. Differences between like cases had 13 of 16 signs right, but a median error of 53%, where 50% was allowed. That covers only the hosts Al, Fe, Ni, Cu, Ag, Ta and W."], "members": [{"member": "Ni"}, {"member": "Cu", "PBEsol": 0.4}, {"member": "Rh"}, {"member": "Pd"}, {"member": "Ag", "RPBE": 0.2}, {"member": "Ir"}, {"member": "Pt"}, {"member": "Au"}]}]}